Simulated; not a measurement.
{"formula": "LaPd2Al4Si", "space_group": "P4/nmm", "property": "Bader charges", "method": {"name": "r²SCAN, with Bader's analysis of the density", "program": "our DFT code", "known_error": "In our tests on over 100 crystals, our DFT code's and VASP's mean charges of an element differed by 0.01 e in the median, and by about 0.3 e at most, in perchlorates, where our DFT code's match a calculation with all the electrons."}, "notes": ["Sites are numbered by element in the order of the structure's list, and are given only where an element's atoms differ by 0.05 e or more.", "A Bader charge is not an oxidation state: in a salt it's usually smaller, and in an alloy it also counts how the atoms share the space.", "Our own script averages the atoms' charges, and gives any maximum of the density on a bond between two like atoms of a non-metal or metalloid to those atoms.", "Electrons between the atoms, as in an electride, count as an atom's unless the density has a maximum there."], "structure": {"origin_choice": 2, "cell": {"a": 5.98, "c": 8.281}, "sites": [["La", "2a", 0.75, 0.25, 0], ["Pd", "2b", 0.75, 0.25, 0.5], ["Pd", "2c", 0.25, 0.25, 0.1461], ["Al", "8j", 0.0058, 0.0058, 0.3287], ["Si", "2c", 0.25, 0.25, 0.8532]], "relaxed_in": "r²SCAN", "starting_structure": "a guess, made by putting other elements into another crystal's structure, and relaxing or resizing it with learned potentials"}, "values": {"mean_charges_e": {"La": 1.53, "Pd": -2.98, "Al": 1.58, "Si": -1.89}, "charges_of_unlike_sites_e": {"Pd1": -3.53, "Pd2": -2.43}, "mean_basin_volumes_Å3": {"La": 21.6, "Pd": 31.2, "Al": 9.2, "Si": 27.4}}, "ground_state": {"method": "r²SCAN", "program": "our DFT code", "energy_above_hull_meV_per_atom": 0, "magnetic_order": "none"}, "run_times": {"this_property": ["Our DFT code, r²SCAN single point with Bader charges (16 atoms, 294 k-points): 38 s on 4 vCPUs (AMD EPYC)."]}}